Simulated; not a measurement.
{"property": "nucleation of a metal on a surface: a small cluster, flat against heaped", "metal": "Re", "atoms": 2, "substrate": "graphene", "series": ["Re clusters on graphene, by the number of atoms", "Clusters of 2 atoms on graphene, by the metal", "Clusters of 2 Re atoms, by the substrate"], "slab": "It's one free-standing layer. Its cell has 50 atoms.", "method": "Plane-wave PAW DFT, with a dipole correction, a 4×4 k-mesh and 0.05 eV of Gaussian smearing, from which the energies are extrapolated to none. r²SCAN+rVV10 (cutoff 450 eV) chose the structures. PBEsol (420 eV) and rev-vdW-DF2 (420 eV) relaxed those again wherever they give a value, with no wider search. Each of these has its own lattice constant. In the DFT code each final energy had a search for lower electronic states with collinear spins, which doesn't try every magnetic order. There is no spin–orbit, zero-point or thermal term, and no vibrations were calculated. The free atom is in each method's lowest state, which needn't be the real atom's.", "search": "The learned potentials PET-MAD-S v1.6.0 and PET-OMat-S v1.0.0 (with D3) and a third one relaxed 350 random, grown and altered starts, and any that split or came within 4.3 Å of its periodic image was dropped. r²SCAN+rVV10 at 450 eV on a 2×2 k-mesh shifted off Γ began to relax 13 of their low structures, and went on with 4, of which 2 had the full settings. A potential also chose some of the relaxations' steps, but every structure here ends on DFT's own forces (at most 0.06 eV/Å, or 0.08 in the other relaxed methods). In PBEsol the lone adatom is a lower one, at another site or spin than the one that is printed, from a separate search for its diffusion in the same cell. The clusters had no such search, so that is left out of the agreement on the binding's sign.", "definitions": "A cluster is heaped if an atom sits on top of others, or stands over 1.2 Å above one and clearly further from the slab, so an upright one counts. Any other is called flat, and can be tilted, puckered or even three-dimensional. Either may be a saddle. One under which a bond of the slab has parted counts apart, as reacted. Reactions, alloying and defects weren't searched for. But for their difference, the energies are of the lower of flat and heaped, and a positive binding is a gain.", "known_errors": "This method missed our own marks against measurements. In r²SCAN+rVV10, dimers' binding on metals had a median error of 47% (0.09 eV; always guessing the measured median gives 34%), too strong in 6 of 14, with the right sign in 10 of 11 changes over 0.1 eV. Lone atoms' binding, nearly all on metals, had a median error of 26% (0.53 eV; always guessing the measured median gives 15%), too strong in 21 of 26, with the right sign in 48 of 62 changes over 0.1 eV. Whether the flat cluster of six is the lower gave the observed wetting in 50 of 59 pairs, and wrongly said 'wets' in 9 and 'does not wet' in 0, while guessing that metals alone are wetted gets 50. No nitride, silica or passivated face was among these. A search of twice the effort from another seed, on 25 random pairs of this sort, ended over 0.1 eV lower for 8 of 129 structures and as much higher for 1 (by at most 1.2 eV, or 11% of that one's binding against free atoms). It found 6 forms that the first hadn't, and missed 3. With a denser mesh (and a metal one layer thicker) or a wider sheet, the binding per atom of 12 clusters of four against free atoms moved by at most 0.09 eV (2%). Heaped less flat moved by at most 0.11 eV (10% of its mean size), but for one case whose new search missed the lowest heap, by 2.0 eV.", "energies_eV": {"heaped less flat, for the whole cluster (positive if flat is lower)": {"r²SCAN+rVV10": -0.46, "PBEsol": -0.57, "rev-vdW-DF2": -0.52}, "binding per atom, against lone adatoms": {"r²SCAN+rVV10": 2.31, "PBEsol": 2.59, "rev-vdW-DF2": 2.7}, "binding of the last atom, against a lone adatom": {"r²SCAN+rVV10": 4.61, "PBEsol": 5.18, "rev-vdW-DF2": 5.41}, "energy per atom over the bulk metal": {"r²SCAN+rVV10": 5.44, "PBEsol": 5.43, "rev-vdW-DF2": 5.18}, "binding per atom, against free atoms": {"r²SCAN+rVV10": 2.52, "PBEsol": 3.35, "rev-vdW-DF2": 2.9}}, "agreement_on_the_sign": {"heaped less flat, for the whole cluster (positive if flat is lower)": "all 3 methods agree", "binding per atom, against lone adatoms": "all 2 methods agree"}, "structures_in_r²SCAN+rVV10": {"surface_cell_ang": [[12.27, 0.0], [6.14, 10.63]], "flat": {"shape": "a line", "raised_atoms": 0, "distances_between_neighbours_ang": [2.11], "each_atom's_nearest_in_the_slab_ang": ["C 2.24, C 2.24", "C 2.23, C 2.24"], "heights_over_the_clean_slab's_highest_atom_but_H_ang": [2.34, 2.33], "largest_move_of_a_slab_atom_but_H_ang": 0.24, "bader_charge_e": 0.71, "atoms'_Hirshfeld_moments_muB": [1.8, -1.8], "moment_of_the_cell_muB": 0.0, "work_function_eV": 4.29, "binding_within_the_cluster_lifted_off_and_frozen_eV": 3.11, "binding_of_that_frozen_cluster_to_the_slab_eV": 1.48, "distance_to_its_periodic_image_ang": 10.2, "atoms_from_its_middle_ang": ["Re -0.53 -0.91 0.00", "Re 0.53 0.91 0.00"], "nearest_slab_atoms_ang": ["C 1.25 0.69 -2.11", "C -0.03 1.43 -2.11", "C 0.02 -1.44 -2.10", "C -1.26 -0.70 -2.10", "C 1.25 -0.73 -2.28", "C -1.26 0.72 -2.28", "C 2.48 1.42 -2.26", "C -0.01 2.85 -2.26", "C 0.00 -2.87 -2.25", "C -2.48 -1.43 -2.25"]}, "heaped": {"shape": "a line", "raised_atoms": 1, "distances_between_neighbours_ang": [2.13], "each_atom's_nearest_in_the_slab_ang": ["C 4.15", "C 2.27, C 2.27, C 2.27, C 2.27, C 2.27, C 2.27"], "heights_over_the_clean_slab's_highest_atom_but_H_ang": [3.91, 1.78], "largest_move_of_a_slab_atom_but_H_ang": 0.03, "bader_charge_e": 0.6, "atoms'_Hirshfeld_moments_muB": [2.5, -0.6], "moment_of_the_cell_muB": 2.0, "work_function_eV": 3.71, "binding_within_the_cluster_lifted_off_and_frozen_eV": 3.05, "binding_of_that_frozen_cluster_to_the_slab_eV": 1.99, "distance_to_its_periodic_image_ang": 12.3, "atoms_from_its_middle_ang": ["Re -0.01 0.00 1.07", "Re 0.01 0.00 -1.07"], "nearest_slab_atoms_ang": ["C -1.24 0.71 -2.83", "C 0.01 1.43 -2.83", "C -1.24 -0.73 -2.83", "C 1.25 0.71 -2.83", "C 0.01 -1.44 -2.83", "C 1.25 -0.73 -2.83", "C -2.47 1.42 -2.84", "C 0.01 2.85 -2.84", "C -2.47 -1.44 -2.84", "C 2.49 1.42 -2.84", "C 0.01 -2.87 -2.84", "C 2.49 -1.44 -2.84"]}}, "lone_adatom": {"binding_against_the_free_atom_eV": {"r²SCAN+rVV10": 0.22, "PBEsol": 0.76, "rev-vdW-DF2": 0.2}, "in_r²SCAN+rVV10": {"each_atom's_nearest_in_the_slab_ang": ["C 3.59"], "heights_over_the_clean_slab's_highest_atom_but_H_ang": [3.29], "largest_move_of_a_slab_atom_but_H_ang": 0.02, "bader_charge_e": 0.03, "atoms'_Hirshfeld_moments_muB": [4.9], "moment_of_the_cell_muB": 5.0, "work_function_eV": 4.39}}, "free_atom's_unpaired_electrons": {"r²SCAN+rVV10": 5.0, "PBEsol": 5.0, "rev-vdW-DF2": 5.0}, "bulk_metal_cohesive_energy_eV": {"r²SCAN+rVV10": 7.96, "PBEsol": 8.79, "rev-vdW-DF2": 8.08}, "clean_slab_in_r²SCAN+rVV10": {"work_function_eV": 4.27}, "run_times": ["relaxations with a learned potential, and not DFT, 5 runs (51 to 52 atoms): 1 to 11 s each on one shared H100.", "search for a cluster's structures on the learned potential PET-MAD-S v1.6.0, 2 runs (51 to 52 atoms): 76 to 144 s each on 8 vCPUs (Intel Xeon).", "search for a cluster's structures on the learned potential PET-OMat-S v1.0.0, 2 runs (51 to 52 atoms): 65 to 159 s each on 8 vCPUs (AMD EPYC, Intel Xeon).", "r²SCAN+rVV10 points of a first look at a cluster, in the DFT code, 6 runs (51 to 52 atoms): 163 to 474 s each on 8 vCPUs (AMD EPYC 9755, Intel Xeon).", "r²SCAN+rVV10 points of a first look at a cluster (first steps chosen on PET-MAD-S v1.6.0, corrected to them), in the DFT code, 6 runs (51 to 52 atoms): 184 to 762 s each on 8 vCPUs (AMD EPYC 9755, Intel Xeon).", "r²SCAN+rVV10 points of a first look at a cluster (first steps chosen on PET-OMat-S v1.0.0, corrected to them), in the DFT code, 7 runs (51 to 52 atoms): 117 to 351 s each on 8 vCPUs (AMD EPYC 9755, Intel Xeon).", "r²SCAN+rVV10 points that relax a cluster, in the DFT code, 2 runs (52 atoms): 123 to 225 s each on 8 vCPUs (AMD EPYC 9755, Intel Xeon).", "r²SCAN+rVV10 points that relax a cluster (first steps chosen on PET-OMat-S v1.0.0, corrected to them), in the DFT code, 3 runs (51 to 52 atoms): 133 to 180 s each on 8 vCPUs (AMD EPYC 9755).", "r²SCAN+rVV10 points that relax a cluster (first steps chosen on PET-MAD-S v1.6.0, corrected to them), in the DFT code, 2 runs (51 to 52 atoms): 50 to 198 s each on 8 vCPUs (AMD EPYC 9755).", "r²SCAN+rVV10 points that relax a cluster, with the search for lower states (first steps chosen on PET-OMat-S v1.0.0, corrected to them), in the DFT code, 2 runs (51 to 52 atoms): 193 to 357 s each on 16 vCPUs (AMD EPYC, AMD EPYC 9755).", "r²SCAN+rVV10 points that relax a cluster, with the search for lower states (first steps chosen on PET-MAD-S v1.6.0, corrected to them), in the DFT code (52 atoms): 205 s on 16 vCPUs (Intel Xeon).", "PBEsol points that relax a cluster, with the search for lower states (first steps chosen on PET-OMat-S v1.0.0, corrected to them), in the DFT code (52 atoms): 383 s on 16 vCPUs (Intel Xeon Platinum 8488C).", "rev-vdW-DF2 points that relax a cluster, with the search for lower states (first steps chosen on PET-OMat-S v1.0.0, corrected to them), in the DFT code (52 atoms): 350 s on 16 vCPUs (Intel Xeon 6975P-C).", "r²SCAN+rVV10 single points of a cluster lifted off its slab, with the search for lower states, in the DFT code, 2 runs (2 atoms): 155 to 185 s each on 8 vCPUs (AMD EPYC 9755, Intel Xeon).", "PBEsol points that relax a cluster, with the search for lower states (first steps chosen on PET-MAD-S v1.6.0, corrected to them), in the DFT code (52 atoms): 111 s on 16 vCPUs (AMD EPYC).", "rev-vdW-DF2 points that relax a cluster, with the search for lower states (first steps chosen on PET-MAD-S v1.6.0, corrected to them), in the DFT code (52 atoms): 341 s on 16 vCPUs (Intel Xeon).", "r²SCAN+rVV10 scan of a sheet's lattice constant in the DFT code (2 atoms): 6 s on 8 vCPUs (AMD EPYC).", "r²SCAN+rVV10 relaxation of a clean slab (50 atoms): 83 s on 16 vCPUs (AMD EPYC).", "test of whether clusters break a slab's bonds, on the learned potential PET-MAD-S v1.6.0 (54 atoms): 236 s on 4 vCPUs (AMD EPYC).", "test of whether clusters break a slab's bonds, on the learned potential PET-OMat-S v1.0.0 (54 atoms): 207 s on 4 vCPUs (AMD EPYC).", "drawing of a cluster's random starts, 14 runs (51 to 56 atoms): 1 to 4 s each on 4 vCPUs (AMD EPYC, Intel Xeon).", "r²SCAN+rVV10 points that relax a cluster, with the search for lower states, in the DFT code (51 atoms): 418 s on 16 vCPUs (Intel Xeon).", "PBEsol scan of a sheet's lattice constant in the DFT code (2 atoms): 5 s on 8 vCPUs (AMD EPYC).", "PBEsol relaxation of a clean slab, 2 runs (50 atoms): 5 to 56 s each on 16 vCPUs (AMD EPYC).", "PBEsol points that relax a cluster, with the search for lower states, in the DFT code (51 atoms): 96 s on 16 vCPUs (Intel Xeon).", "rev-vdW-DF2 scan of a sheet's lattice constant in the DFT code (2 atoms): 8 s on 8 vCPUs (AMD EPYC).", "rev-vdW-DF2 relaxation of a clean slab, 2 runs (50 atoms): 7 to 63 s each on 16 vCPUs (AMD EPYC).", "rev-vdW-DF2 points that relax a cluster, with the search for lower states, in the DFT code (51 atoms): 74 s on 16 vCPUs (Intel Xeon).", "r²SCAN+rVV10 single point of a clean slab, with the search for lower states, in the DFT code (50 atoms): 63 s on 16 vCPUs (AMD EPYC).", "r²SCAN+rVV10 states of a free atom in the DFT code (1 atoms): 34 s on 8 vCPUs (AMD EPYC).", "r²SCAN+rVV10 relaxation of a bulk metal in the DFT code (2 atoms): 15 s on 8 vCPUs (AMD EPYC).", "PBEsol single point of a clean slab, with the search for lower states, in the DFT code (50 atoms): 43 s on 16 vCPUs (AMD EPYC).", "PBEsol states of a free atom in the DFT code (1 atoms): 11 s on 8 vCPUs (AMD EPYC).", "PBEsol relaxation of a bulk metal in the DFT code (2 atoms): 9 s on 8 vCPUs (AMD EPYC).", "rev-vdW-DF2 single point of a clean slab, with the search for lower states, in the DFT code (50 atoms): 51 s on 16 vCPUs (AMD EPYC).", "rev-vdW-DF2 states of a free atom in the DFT code (1 atoms): 17 s on 8 vCPUs (AMD EPYC).", "rev-vdW-DF2 relaxation of a bulk metal in the DFT code (2 atoms): 11 s on 8 vCPUs (AMD EPYC)."]}